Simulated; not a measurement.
{"material": "R-3m CuRhO₂(10-14) on Cmce KO(010)", "family": "junctions of semiconductors and insulators", "design": {"substrate": "KO", "film": "CuRhO2", "fit": 1}, "method": "One abrupt interface between two stoichiometric slabs in vacuum, at 0 K, with the film strained to the substrate. Indices are on the axes of each space group's standard setting. Each crystal was relaxed beforehand in r²SCAN+rVV10 in VASP. The learned potential PET-MAD ranked its faces and endings, and with D3 chose the arrangement, and but for magnetic metals and some other magnets set the film's thinning and inner displacements and each slab's far face, which DFT holds as they are. r²SCAN+rVV10 in our DFT code (PAW, 480 eV, dipole correction) relaxed up to 6 Å on each side of the interface, and the same atoms of each slab alone, for up to three pairs of endings. The values are those of the pair with the highest work of separation less the cost of its two cuts, which is the potential's. That pair's bare film is then compared, by its shape, with a table, made once beforehand, of the substrates that this library's calculations relaxed for the same cut of its face. Here the most like of them lies clearly above the lowest in a cell that tiles this one, of those with no more paired anions. So the film is also started from that lowest slab, strained to fit, and relaxed and run in the same way as the search's. It ends 0.42 J/m² lower, so the work of separation, the film's bare levels and the dipole are that film's. The field that carries the film's band edges to the interface in the joined cell is still fitted with the search's own film. Band edges are those of the unstrained bulk crystals in HSE06, plus any spin–orbit shift, lined up by the atoms' potentials in each slab's middle, and followed to the interface along any field there. The spin–orbit shifts of CuRhO₂ are from r²SCAN in VASP.", "check_against_measurements": {"summary": "The valence offsets were compared with published measurements on 103 pairs, whatever face was measured, and the conduction offsets on 40, many of them derived from measured gaps. They were 0.91 and 0.93 eV off (root mean square). Half of the valence offsets were within 0.38 eV, but 19 missed by over 1 eV, and the worst by 3.9 eV. Sorted afterwards, those with a face that is said to be made neutral by a partly filled plane, or with a warning of a field, did no better than predicting no change, and those with a gap of over 6 eV were about 1.2 eV off. The work and the dipole are unchecked. About a fifth of the library was added after this comparison: most of its magnets, ordered alloys and semimetals, every crystal of over 24 atoms, and those with Pr, Nd or a noble gas.", "properties": {"valence offset": {"bar": "missed, with a mean error in a change of 0.92 eV, against a bar of 0.35 and 1.76 for predicting no change", "least_change_taken_as_resolved": "0.95 eV"}, "conduction offset": {"bar": "missed, with a mean error in a change of 0.70 eV, against a bar of 0.35 and 1.42 for predicting no change", "least_change_taken_as_resolved": "0.95 eV"}}}, "known_limit": "Our DFT code often warns that a k-mesh, which is shifted off Γ, lacks the crystal's symmetry. For 107 bulk crystals with that warning, the HSE06 gaps were within 0.1 eV of VASP's. Its effect on the slabs is untested.", "warnings": ["Nothing tests how far the two crystals would react in time, or whether this interface could be grown. Other faces, endings or oxygen contents can give very different values."], "caution": "Some of these results are doubtful; see the notes after them.", "substrate": {"formula": "KO", "space_group": "Cmce", "lattice_lengths_A": [6.664, 6.911, 6.423], "face": "(010)", "cells_in_the_ending": 1, "outer_planes_before_relaxing": "K₂, O₂ at 0.5 Å, O₂ at 1.7 Å, K₂ at 2.2 Å", "on_the_relaxed_bare_face": "each element's outermost atom lies at a depth of 0.0 Å for K and 0.3 Å for O", "hse06_gap_eV": 4.22, "r2scan_rvv10_gap_without_spin_orbit_coupling_eV": 2.93, "spin_orbit_coupling_included": false, "bare_ionisation_energy_eV": 3.51, "bare_electron_affinity_eV": -0.71}, "film": {"formula": "CuRhO2", "space_group": "R-3m", "lattice_lengths_A": [3.072, 3.072, 17.074], "face": "(10-14)", "cells_in_the_ending": 1, "outer_planes_before_relaxing": "O, CuRh at 1.3 Å, O at 2.3 Å, O at 2.6 Å", "on_the_relaxed_bare_face": "each element's outermost atom lies at a depth of 0.0 Å for O, 0.8 Å for Cu and 0.9 Å for Rh", "note": "The lattice lengths are the unstrained crystal's, and the bare levels the strained film's.", "hse06_gap_eV": 2.27, "r2scan_rvv10_gap_without_spin_orbit_coupling_eV": 1.0, "spin_orbit_coupling_included": true, "bare_ionisation_energy_eV": 6.82, "bare_electron_affinity_eV": 4.55}, "fit": "2 cells of CuRhO₂(10-14) on 1 of KO(010), with [1-210] along [001], in 42.8 Å² and 128 atoms; the film is strained by +4.5% and −0.6% in the plane and −1.8% along its normal", "values": {"valence_offset_eV": 0.01, "conduction_offset_eV": -1.94, "work_of_separation_J_per_m2": 0.6, "shortest_distance_across_A": 2.53, "interface_dipole_eV": 3.32, "alignment": "between types I and II, as the two valence edges are nearly level"}, "standard_errors": {}, "definitions": {"valence_offset_eV": "The film's valence edge less the substrate's.", "conduction_offset_eV": "The film's conduction edge less the substrate's.", "work_of_separation_J_per_m2": "The energy to part the interface into two relaxed slabs, with the film still strained.", "shortest_distance_across_A": "The shortest distance between an atom of the substrate and one of the film.", "interface_dipole_eV": "How far joining raises the film's levels against the substrate's, from where a common vacuum level puts them."}, "search": ["the learned potential PET-MAD, with D3's dispersion, relaxed 32 placings, and has a work of separation of 1.14 J/m² for this one, against its own bare slabs", "KO ends, before relaxing and in one cell of its face, in K₂, O₂ at 0.5 Å, O₂ at 1.7 Å, K₂ at 2.2 Å", "CuRhO₂ ends, before relaxing and in one cell of its face, in O, CuRh at 1.3 Å, O at 2.3 Å, O at 2.6 Å"], "other_endings": [], "bonding": "shortest distance across 2.53 Å (O–K, the film's atom first); contacts within 1.17 times their covalent radii and 0.7 Å of both atoms' shortest: O–K 16.4 per nm² at 2.53–3.04 Å, Cu–K 4.7 per nm² at 3.14–3.38 Å, Rh–K 4.7 per nm² at 3.18–3.22 Å", "structure": {"cell_A": [[6.424, 0.0, 0.0], [0.0, 6.664, 0.0], [0.0, 0.0, 56.0]], "symbols": "K K O O O O K K K K O O O O K K K K O O O O K K K K O O O O K K K K O O O O K K K K O O O O K K O Cu Rh O O Cu Rh O O Cu Rh O O Cu Rh O O Cu Rh O O Cu Rh O O Cu Rh O O Cu Rh O O Cu Rh O O Cu Rh O O Cu Rh O O Cu Rh O O Cu Rh O O Cu Rh O O Cu Rh O O Cu Rh O O Cu Rh O O Cu Rh O O Cu Rh O O Cu Rh O", "substrate_atoms": 48, "positions_from_the_learned_potential_A": [[4.82, 1.67, 6.66], [4.81, 5.01, 6.67], [0.31, 0.0, 7.03], [2.9, 3.34, 7.02], [5.89, 0.0, 8.29], [3.75, 3.33, 8.28], [1.61, 5.01, 8.62], [1.6, 1.67, 8.62], [4.82, 5.0, 10.04], [4.81, 1.67, 10.04], [0.44, 3.33, 10.45], [2.77, 6.66, 10.45], [5.98, 3.33, 11.67], [3.66, 0.0, 11.67], [1.61, 1.67, 12.16], [1.61, 5.0, 12.16], [4.82, 1.67, 13.41], [4.82, 5.0, 13.41], [0.44, 0.0, 13.9], [2.77, 3.33, 13.9], [5.98, 0.0, 15.12], [3.66, 3.33, 15.12], [1.61, 5.0, 15.61], [1.61, 1.67, 15.61], [4.82, 5.0, 16.87], [4.82, 1.67, 16.87], [0.44, 3.33, 17.35], [2.77, 0.0, 17.35], [5.98, 3.33, 18.58], [3.66, 0.0, 18.58], [1.61, 1.67, 19.07], [1.61, 5.0, 19.07], [4.82, 1.67, 20.32], [4.82, 5.0, 20.32], [0.44, 0.0, 20.81], [2.77, 3.33, 20.81], [6.0, 6.6, 22.0], [3.63, 3.38, 22.01], [1.55, 4.91, 22.72], [1.59, 1.67, 22.38], [4.83, 5.17, 23.73], [3.99, 2.25, 25.13], [6.29, 2.98, 23.84], [2.85, 0.19, 24.0], [0.42, 3.7, 24.91], [2.66, 5.85, 25.0], [0.69, 0.94, 25.43], [1.88, 4.54, 26.96], [3.76, 2.83, 49.34], [5.37, 4.99, 47.69], [5.36, 2.68, 48.3], [5.36, 0.07, 47.26], [0.55, 2.31, 47.01], [3.76, 3.85, 46.02], [3.76, 0.55, 46.12], [3.76, 5.44, 45.09], [5.37, 0.97, 44.86], [5.37, 2.51, 43.88], [5.37, 5.85, 43.88], [5.37, 4.05, 42.9], [0.55, 6.24, 42.65], [3.76, 1.11, 41.66], [3.76, 4.45, 41.66], [3.76, 2.65, 40.68], [5.37, 4.84, 40.43], [5.37, 6.38, 39.44], [5.37, 3.05, 39.45], [5.37, 1.26, 38.47], [0.55, 3.45, 38.21], [3.76, 4.98, 37.23], [3.76, 1.65, 37.23], [3.76, 6.52, 36.25], [5.37, 2.05, 35.99], [5.37, 3.58, 35.01], [5.37, 0.25, 35.01], [5.37, 5.12, 34.03], [0.55, 0.65, 33.77], [3.77, 2.17, 32.76], [3.76, 5.51, 32.8], [3.77, 3.73, 31.8], [5.36, 5.93, 31.6], [5.35, 0.89, 30.73], [5.37, 4.15, 30.53], [5.38, 2.38, 29.67], [0.55, 4.62, 29.37], [3.82, 6.39, 29.05], [3.79, 1.98, 28.44], [5.39, 1.81, 27.29], [0.55, 2.83, 49.34], [2.16, 4.99, 47.69], [2.15, 2.68, 48.3], [2.15, 0.07, 47.26], [3.76, 2.31, 47.01], [0.55, 3.85, 46.02], [0.55, 0.55, 46.12], [0.55, 5.44, 45.09], [2.15, 0.97, 44.86], [2.16, 2.51, 43.88], [2.15, 5.85, 43.88], [2.15, 4.05, 42.9], [3.76, 6.24, 42.65], [0.55, 1.11, 41.66], [0.55, 4.45, 41.66], [0.55, 2.65, 40.68], [2.15, 4.84, 40.43], [2.16, 6.38, 39.44], [2.15, 3.05, 39.45], [2.15, 1.26, 38.47], [3.76, 3.45, 38.21], [0.55, 4.98, 37.23], [0.55, 1.65, 37.23], [0.55, 6.52, 36.25], [2.15, 2.05, 35.99], [2.16, 3.58, 35.01], [2.15, 0.25, 35.01], [2.15, 5.12, 34.03], [3.76, 0.65, 33.77], [0.53, 2.18, 32.76], [0.55, 5.51, 32.8], [0.54, 3.73, 31.8], [2.16, 5.92, 31.59], [2.17, 0.86, 30.68], [2.16, 4.15, 30.55], [2.17, 2.38, 29.66], [3.75, 4.61, 29.36], [0.48, 6.41, 29.11], [0.56, 1.98, 28.44], [2.2, 1.87, 27.28]], "relaxed_positions_A": [[4.82, 1.67, 6.66], [4.81, 5.01, 6.67], [0.31, 0.0, 7.03], [2.9, 3.34, 7.02], [5.89, 0.0, 8.29], [3.75, 3.33, 8.28], [1.61, 5.01, 8.62], [1.6, 1.67, 8.62], [4.82, 5.0, 10.04], [4.81, 1.67, 10.04], [0.44, 3.33, 10.45], [2.77, 6.66, 10.45], [5.98, 3.33, 11.67], [3.66, 0.0, 11.67], [1.61, 1.67, 12.16], [1.61, 5.0, 12.16], [4.82, 1.67, 13.41], [4.82, 5.0, 13.41], [0.44, 0.0, 13.9], [2.77, 3.33, 13.9], [5.98, 0.0, 15.12], [3.66, 3.33, 15.12], [1.61, 5.0, 15.61], [1.61, 1.67, 15.61], [4.82, 5.0, 16.87], [4.82, 1.67, 16.87], [0.44, 3.33, 17.35], [2.77, 0.0, 17.35], [5.98, 3.33, 18.58], [3.66, 0.0, 18.58], [1.61, 1.67, 19.07], [1.61, 5.0, 19.07], [4.82, 1.67, 20.32], [4.82, 5.0, 20.32], [0.44, 0.0, 20.81], [2.77, 3.33, 20.81], [6.02, 6.59, 22.0], [3.61, 3.4, 22.01], [1.53, 4.9, 22.71], [1.58, 1.67, 22.39], [4.81, 5.15, 23.73], [3.97, 2.22, 25.12], [6.3, 3.0, 23.87], [2.81, 0.15, 23.98], [0.41, 3.73, 24.95], [2.67, 5.86, 25.01], [0.68, 0.94, 25.44], [1.87, 4.55, 26.97], [3.76, 2.84, 49.33], [5.37, 5.0, 47.69], [5.36, 2.69, 48.3], [5.36, 0.08, 47.26], [0.54, 2.32, 47.01], [3.76, 3.86, 46.02], [3.76, 0.56, 46.12], [3.76, 5.45, 45.09], [5.36, 0.98, 44.86], [5.37, 2.52, 43.88], [5.36, 5.86, 43.88], [5.36, 4.06, 42.9], [0.55, 6.25, 42.64], [3.76, 1.12, 41.66], [3.76, 4.46, 41.66], [3.76, 2.66, 40.68], [5.36, 4.85, 40.43], [5.37, 6.39, 39.44], [5.36, 3.06, 39.44], [5.36, 1.27, 38.46], [0.55, 3.46, 38.21], [3.76, 4.99, 37.22], [3.76, 1.66, 37.23], [3.76, 6.53, 36.25], [5.36, 2.06, 35.99], [5.37, 3.59, 35.01], [5.36, 0.26, 35.01], [5.36, 5.13, 34.03], [0.55, 0.66, 33.77], [3.77, 2.19, 32.77], [3.76, 5.52, 32.8], [3.76, 3.73, 31.8], [5.36, 5.94, 31.6], [5.35, 0.89, 30.72], [5.37, 4.16, 30.55], [5.38, 2.39, 29.67], [0.55, 4.62, 29.37], [3.83, 6.4, 29.0], [3.79, 2.02, 28.44], [5.38, 1.76, 27.29], [0.55, 2.84, 49.33], [2.16, 5.0, 47.69], [2.15, 2.69, 48.3], [2.15, 0.08, 47.26], [3.76, 2.32, 47.01], [0.55, 3.86, 46.02], [0.55, 0.56, 46.12], [0.55, 5.45, 45.09], [2.15, 0.98, 44.86], [2.15, 2.52, 43.88], [2.15, 5.86, 43.88], [2.15, 4.06, 42.9], [3.76, 6.25, 42.64], [0.55, 1.12, 41.66], [0.55, 4.46, 41.66], [0.55, 2.66, 40.68], [2.15, 4.85, 40.43], [2.15, 6.39, 39.44], [2.15, 3.06, 39.44], [2.15, 1.27, 38.46], [3.76, 3.46, 38.21], [0.55, 4.99, 37.22], [0.55, 1.66, 37.23], [0.55, 6.53, 36.25], [2.15, 2.06, 35.99], [2.15, 3.59, 35.01], [2.15, 0.26, 35.01], [2.15, 5.13, 34.03], [3.76, 0.66, 33.77], [0.54, 2.2, 32.78], [0.55, 5.52, 32.8], [0.55, 3.74, 31.81], [2.16, 5.94, 31.59], [2.18, 0.87, 30.65], [2.16, 4.16, 30.55], [2.17, 2.4, 29.64], [3.75, 4.61, 29.35], [0.48, 6.42, 29.09], [0.56, 2.0, 28.44], [2.2, 1.85, 27.26]], "largest_force_eV_per_A": 0.048}, "notes_on_the_results": {"warnings": ["Alone, the slab of CuRhO₂ carries a field, by which its bare levels were moved 0.13 eV.", "Alone, the slab of CuRhO₂ has states deep in its gap, as a face that isn't fully reconstructed does. Its bare levels, the dipole and the work may therefore be far from a real surface's, and so may the line-up where the crystals hardly bond.", "The joined cell has next to no gap in r²SCAN, so the offsets depend on how the states there are filled.", "The joined cell has rearranged, moving an atom of K in KO by 1.7 Å and an atom of O in CuRhO₂ by 1.4 Å, and another search could end elsewhere.", "The crystals have begun to react or mix, and the values include that. These atoms have lost at least half of their shortest bonds to their own crystal, and are bonded to the other: 1 K of KO (from O to O).", "Alone, the slab of CuRhO₂ has rearranged, moving an atom of O by 2.4 Å. Its bare levels are that slab's, and the work is measured against it.", "The joined cell is the search's own, and wasn't started again from the lower bare film, so it may not be the lowest. A lower one would have a higher work, and could have another line-up and dipole.", "The comparison with measurements had each search's own bare slabs and joined cell, so it doesn't test a work that is found this way."]}, "run_times": ["structure search with the learned potential PET-MAD and D3 (128 atoms): 288 s on 16 vCPUs (AMD EPYC).", "r²SCAN+rVV10 potentials and edges of a bulk crystal in our DFT code, 2 runs (4 to 8 atoms): 4 to 7 s each on 16 vCPUs (AMD EPYC).", "HSE06 band edges of a bulk crystal in our DFT code, 2 runs (4 to 8 atoms): 7 s each on 16 vCPUs (AMD EPYC).", "r²SCAN+rVV10 relaxation of a slab in our DFT code, 3 runs (48 to 128 atoms): 49 to 815 s each on 16 vCPUs (AMD EPYC).", "r²SCAN+rVV10 single point of a slab in our DFT code, 3 runs (48 to 128 atoms): 36 to 272 s each on 16 vCPUs (AMD EPYC).", "r²SCAN+rVV10 relaxation of the film that starts from the table's slab in our DFT code (80 atoms): 388 s on 16 vCPUs (Intel Xeon).", "r²SCAN+rVV10 single point of the film that starts from the table's slab in our DFT code (80 atoms): 100 s on 16 vCPUs (Intel Xeon).", "HSE06 band edges of KO, at listed points and over the zone, in our DFT code (8 atoms): 11 s on 16 vCPUs (AMD EPYC).", "HSE06 band edges of CuRhO₂, at listed points and over the zone, in our DFT code (4 atoms): 11 s on 16 vCPUs (AMD EPYC)."]}